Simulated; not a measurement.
{"material": "amorphous Mg₅₂Al₃₄Si₁₄ oxide", "family": "silicate, aluminate and oxynitride glasses", "design": {"Al": 34, "Mg": 52, "Sr": 0, "La": 0, "Y": 0, "Sc": 0, "Ta": 0, "Ti": 0, "nitrogen": 0}, "nominal_atomic_percent": {"Mg": 22.51, "Al": 14.72, "Si": 6.06, "O": 56.71}, "method": "One small cell of this glass, which a learned potential quenched from the melt. r²SCAN in the DFT code relaxed the atoms without spin, in a cell whose volume the potential had set, and HSE06 was run on the result. A gap lies between a cell's highest filled and lowest empty levels at Γ, so tail and defect states count. The formation energy is from the elements' crystals and O₂ and N₂ molecules, with no correction. The quench is many orders of magnitude faster than any real melt's, and the glass has no hydrogen or pores, so a deposited film may be denser or lighter. This composition may crystallise or unmix when it is really melted.", "check_against_measurements": "None of these values has been checked against measurements.", "atoms_in_the_cell": {"Al": 12, "Mg": 18, "O": 46, "Si": 5}, "shows_crystalline_order": false, "formation_energy_ev_per_atom": -2.983, "r2scan_gap_ev": 3.874, "hse06_gap_ev": 4.931, "relaxation": {"converged": true, "steps": 5, "energy_change_ev": -0.041, "largest_force_left_ev_per_angstrom": 0.062}, "structure_from_the_learned_potential": {"cubic_cell_side_angstrom": 9.867, "positions_angstrom": {"Al": [[8.142, 1.686, 1.316], [0.063, 3.503, 6.872], [5.064, 4.679, 4.788], [6.694, 6.374, 9.835], [6.093, 6.478, 6.789], [8.112, 1.055, 6.681], [3.113, 3.678, 6.717], [8.951, 4.346, 9.786], [8.816, 6.001, 5.305], [0.205, 9.756, 9.148], [1.132, 8.237, 3.611], [1.187, 6.869, 0.543]], "Mg": [[5.265, 0.645, 5.828], [4.37, 2.348, 3.13], [6.849, 9.596, 8.715], [7.775, 3.093, 4.374], [1.658, 5.718, 4.927], [4.144, 4.128, 0.275], [8.751, 7.099, 8.186], [1.627, 2.621, 9.151], [6.708, 4.79, 2.41], [2.584, 1.415, 5.396], [3.1, 9.396, 8.231], [1.111, 0.949, 2.266], [9.47, 5.792, 2.593], [3.604, 6.269, 8.586], [6.422, 7.501, 3.141], [4.136, 6.311, 2.027], [5.682, 3.001, 7.539], [8.589, 8.23, 1.278]], "O": [[6.497, 1.217, 7.32], [5.892, 4.745, 6.369], [5.856, 3.34, 3.853], [4.282, 0.98, 1.587], [6.749, 0.931, 0.544], [9.422, 0.472, 0.878], [2.301, 2.251, 3.6], [8.668, 2.594, 6.066], [0.062, 6.99, 4.394], [4.954, 2.56, 9.409], [7.637, 0.219, 5.22], [5.487, 5.374, 0.856], [2.883, 6.544, 0.498], [3.355, 4.806, 5.383], [7.782, 6.883, 6.421], [8.062, 3.427, 1.151], [4.805, 9.752, 9.086], [4.564, 0.519, 3.983], [1.625, 2.733, 6.594], [3.407, 9.663, 6.235], [2.843, 7.534, 7.377], [4.238, 2.394, 6.265], [7.891, 5.404, 8.9], [0.254, 5.403, 0.648], [5.058, 7.629, 5.836], [9.752, 3.31, 8.607], [3.532, 3.979, 2.129], [5.507, 6.623, 8.419], [1.728, 0.677, 8.912], [2.401, 9.371, 2.711], [8.295, 1.612, 3.099], [1.36, 2.714, 1.289], [7.504, 7.989, 9.497], [2.525, 7.6, 4.69], [0.2, 9.783, 3.922], [5.37, 5.915, 3.592], [0.56, 7.628, 2.011], [0.177, 5.134, 6.262], [8.833, 0.087, 7.924], [7.735, 8.903, 2.913], [3.155, 4.271, 8.385], [4.79, 8.225, 2.312], [7.616, 6.484, 1.758], [1.217, 4.734, 3.241], [0.418, 7.971, 9.214], [8.176, 4.963, 4.017]], "Si": [[4.012, 9.566, 2.682], [8.437, 0.128, 3.832], [5.155, 1.113, 0.193], [3.474, 8.026, 5.957], [2.009, 3.525, 2.56]]}}, "structure_relaxed_by_dft": {"cubic_cell_side_angstrom": 9.867, "positions_angstrom": {"Al": [[8.145, 1.682, 1.318], [0.045, 3.516, 6.887], [5.049, 4.704, 4.78], [6.68, 6.377, 9.829], [6.089, 6.482, 6.796], [8.111, 1.062, 6.688], [3.104, 3.688, 6.724], [8.94, 4.347, 9.789], [8.814, 6.011, 5.315], [0.209, 9.754, 9.151], [1.145, 8.234, 3.604], [1.181, 6.869, 0.551]], "Mg": [[5.23, 0.63, 5.83], [4.386, 2.343, 3.142], [6.85, 9.578, 8.709], [7.777, 3.106, 4.373], [1.644, 5.712, 4.93], [4.148, 4.11, 0.283], [8.761, 7.068, 8.197], [1.625, 2.628, 9.157], [6.697, 4.801, 2.396], [2.543, 1.435, 5.402], [3.096, 9.384, 8.237], [1.135, 0.943, 2.254], [9.466, 5.788, 2.6], [3.604, 6.276, 8.593], [6.433, 7.506, 3.124], [4.148, 6.318, 2.007], [5.682, 3.002, 7.523], [8.577, 8.224, 1.275]], "O": [[6.48, 1.203, 7.295], [5.869, 4.757, 6.362], [5.859, 3.354, 3.861], [4.274, 0.997, 1.573], [6.751, 0.922, 0.537], [9.427, 0.463, 0.883], [2.319, 2.241, 3.602], [8.652, 2.607, 6.074], [0.075, 6.992, 4.407], [4.965, 2.557, 9.397], [7.685, 0.186, 5.24], [5.482, 5.365, 0.842], [2.877, 6.553, 0.501], [3.342, 4.811, 5.391], [7.776, 6.891, 6.432], [8.057, 3.422, 1.155], [4.814, 9.746, 9.076], [4.601, 0.501, 3.963], [1.611, 2.746, 6.606], [3.362, 9.667, 6.215], [2.841, 7.53, 7.367], [4.219, 2.394, 6.267], [7.874, 5.394, 8.903], [0.244, 5.404, 0.649], [5.051, 7.654, 5.849], [9.739, 3.297, 8.618], [3.544, 3.981, 2.151], [5.501, 6.644, 8.416], [1.734, 0.678, 8.925], [2.426, 9.361, 2.689], [8.297, 1.608, 3.11], [1.39, 2.711, 1.291], [7.514, 7.978, 9.484], [2.546, 7.583, 4.669], [0.228, 9.792, 3.916], [5.368, 5.927, 3.578], [0.552, 7.619, 2.022], [0.169, 5.151, 6.291], [8.83, 0.116, 7.942], [7.755, 8.896, 2.924], [3.136, 4.274, 8.397], [4.813, 8.234, 2.265], [7.611, 6.482, 1.748], [1.213, 4.715, 3.248], [0.417, 7.971, 9.22], [8.18, 4.974, 4.024]], "Si": [[4.036, 9.562, 2.664], [8.46, 0.122, 3.836], [5.159, 1.105, 0.188], [3.464, 8.028, 5.95], [2.024, 3.518, 2.566]]}}, "run_times": ["a learned potential's quench at 7 K/ps in LAMMPS, 4 melts to a run, 4 runs (397 to 402 atoms): 4,636 to 4,714 s each on 4 vCPUs (AMD EPYC).", "a learned potential's quench of 6 small cells in LAMMPS (81 atoms): 244 s on 4 vCPUs (AMD EPYC).", "r²SCAN relaxation, 6 runs (81 to 83 atoms): 12 to 79 s each on 16 vCPUs (AMD EPYC).", "r²SCAN single point, 6 runs (81 to 83 atoms): 5 to 16 s each on 16 vCPUs (AMD EPYC, Intel Xeon).", "HSE06 single point, 6 runs (81 to 83 atoms): 14 to 31 s each on 16 vCPUs (AMD EPYC, Intel Xeon)."]}